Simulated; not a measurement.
{"property": "segregation of a dopant, solute or vacancy to a planar fault", "host": "RuAl", "host_structure": "B2", "fault": "antiphase boundary on (1 1 2), with a shift of 1/2[1 1 -1]", "guest": "Zr on a site of Al", "series": ["Guests on sites of Al at the antiphase boundary on (1 1 2), with a shift of 1/2[1 1 -1] in B2 RuAl"], "definition": "A segregation energy is that of the cell with the guest at a site, less that with it at the reference, 11.6 Å from the fault's middle. A negative one means that the fault binds the guest. As the clean fault relaxed, its two sides moved 0.5 Å sideways from the ideal structure's.", "method": "r²SCAN, with plane waves and PAW, in a fixed periodic cell of 160 sites, in which the faults lie 24 Å apart and the guest 8.4 Å from its images. The learned potential PET-MAD, which knows no charge, relaxed 15 starts, with the guest or its neighbours pushed off each site. r²SCAN relaxed every atom, from each ideal site, keeping each start's symmetry. The plane waves faded out smoothly about a cutoff of 450 eV, with Gaussian smearing of 0.2 eV, and energies are taken to zero width. It was relaxed on 3×3×1 k-points, and its energy is on 9×7×2. The DFT code's search for lower electronic states ran on each final structure, on the coarser mesh, and included magnetic ones. PBEsol and RPBE repeated the main sites as single points on r²SCAN's structures, at 360 and 360 eV. The structures were scaled by 0.998 for PBEsol and 1.013 for RPBE, which brings the pure host to that functional's own volume. There is no spin–orbit coupling, and no vibration or temperature. Neighbours are listed out to 3.15 Å, or to 1.22 times the nearest one's distance if that is more.", "known_errors": "These segregation energies haven't been checked against measurements. Wider or longer cells, or denser k-meshes, moved the energies of ten substitutional solutes in nonmagnetic elemental metals by 0.005 eV (5%) on average, and at most by 0.02. Larger cells weren't tried in compounds. A search with three times the starts and no symmetry changed one of 13 cases drawn at random, none of them an interstitial, by over 0.01 eV. That was Ni in TiN, by 0.06, which can leave its site in several directions. A metal's expansion is an estimate, corrected by the finer mesh's stress and a guessed stiffness, and can differ by 0.05 Å from its relaxed structure's.", "segregation_energy_on_the_site_nearest_the_fault's_middle_eV": {"r2SCAN": 0.1, "PBEsol": 0.11, "RPBE": 0.157}, "agreement": "The methods agree on the sign. They span 0.057, or 47% of their mean size.", "sites": [{"height_ang": -0.69, "segregation_energy_eV": {"r2SCAN": 0.1, "PBEsol": 0.11, "RPBE": 0.157}, "r2SCAN": {"without_the_guest": {"neighbours_ang": "1 Ru at 2.486, 2 Ru at 2.511, 1 Ru at 2.580, 1 Ru at 2.591, 2 Al at 2.611, 1 Ru at 2.814, 3 Al at 2.938, 1 Al at 2.968", "bader_charge_e": 1.97}, "neighbours_ang": "2 Ru at 2.591, 1 Ru at 2.607, 1 Ru at 2.614, 1 Ru at 2.672, 2 Al at 2.740, 1 Al at 2.930, 1 Ru at 2.938, 1 Al at 2.998, 2 Al at 3.014", "move_off_the_site_ang": 0.13, "bader_charge_e": 1.4, "segregation_on_the_coarser_mesh_eV": 0.09}}, {"height_ang": -1.89, "segregation_energy_eV": {"r2SCAN": 0.279, "PBEsol": 0.265, "RPBE": 0.291}, "r2SCAN": {"without_the_guest": {"neighbours_ang": "2 Ru at 2.516, 1 Ru at 2.557, 1 Ru at 2.589, 1 Ru at 2.594, 2 Ru at 2.650, 1 Al at 2.876, 1 Ru at 2.903, 2 Al at 2.937, 1 Al at 2.968, 2 Al at 3.023", "bader_charge_e": 2.05}, "neighbours_ang": "2 Ru at 2.593, 1 Ru at 2.628, 1 Ru at 2.643, 1 Ru at 2.657, 2 Ru at 2.684, 1 Al at 2.942, 2 Al at 2.969, 1 Al at 2.975, 1 Ru at 2.979, 2 Al at 3.041", "move_off_the_site_ang": 0.03, "bader_charge_e": 1.52, "segregation_on_the_coarser_mesh_eV": 0.266}}, {"height_ang": -3.09, "segregation_energy_eV": {"r2SCAN": 0.101}, "r2SCAN": {"without_the_guest": {"neighbours_ang": "1 Ru at 2.551, 2 Ru at 2.568, 1 Ru at 2.580, 1 Ru at 2.589, 1 Ru at 2.643, 2 Ru at 2.648, 1 Al at 2.940, 1 Al at 2.945, 2 Al at 2.952, 2 Al at 3.023", "bader_charge_e": 2.1}, "neighbours_ang": "1 Ru at 2.622, 2 Ru at 2.635, 2 Ru at 2.652, 2 Ru at 2.725, 1 Ru at 2.739, 1 Al at 2.965, 2 Al at 2.982, 1 Al at 2.991, 2 Al at 3.034", "move_off_the_site_ang": 0.02, "bader_charge_e": 1.59, "segregation_on_the_coarser_mesh_eV": 0.055}}, {"height_ang": -10.35, "segregation_energy_eV": {"r2SCAN": 0.004}, "r2SCAN": {"without_the_guest": {"neighbours_ang": "8 Ru at 2.583, 3 Al at 2.982, 3 Al at 2.985", "bader_charge_e": 2.12}, "neighbours_ang": "2 Ru at 2.654, 4 Ru at 2.663, 2 Ru at 2.673, 4 Al at 2.999, 2 Al at 3.005", "move_off_the_site_ang": 0.0, "bader_charge_e": 1.59, "segregation_on_the_coarser_mesh_eV": -0.006}}, {"height_ang": -11.57, "role": "the reference", "stands_at_eV": 0.0, "r2SCAN": {"without_the_guest": {"neighbours_ang": "8 Ru at 2.583, 5 Al at 2.982, 1 Al at 2.985", "bader_charge_e": 2.12}, "neighbours_ang": "2 Ru at 2.654, 4 Ru at 2.663, 2 Ru at 2.673, 4 Al at 2.998, 2 Al at 3.005", "move_off_the_site_ang": 0.0, "bader_charge_e": 1.59}}], "relaxation_volume_at_the_reference_from_the_cell's_pressure_r2SCAN_ang3": 8.7, "clean_fault_r2SCAN": {"energy_mJ_per_m2": 942, "expansion_along_the_normal_ang": 0.1, "volume_for_each_site_ang3": 13.33}, "perfect_crystal_r2SCAN": {"space_group": "Pm-3m (221)", "unstrained_cell_to_which_the_indices_refer": {"a_ang": 2.983, "b_ang": 2.983, "c_ang": 2.983, "alpha": 90.0, "beta": 90.0, "gamma": 90.0}, "bulk_modulus_at_fixed_shape_and_sites_GPa": 220}, "structures_r2SCAN": {"about": "The atoms are those nearest the guest, in Å from it, with z along the fault's normal.", "cell_ang": [[8.438, 0.0, 0.0], [0.0, 10.334, 0.0], [0.0, -1.344, 24.459]], "at_a_height_of_-0.69_ang": ["Zr 0.000 0.000 0.000", "Ru 2.150 -0.892 -1.137", "Ru -2.150 -0.892 -1.137", "Ru 0.000 -2.606 0.024", "Ru 0.000 0.940 -2.440", "Ru 0.000 2.671 0.065", "Al 2.172 0.628 1.549", "Al -2.172 0.628 1.549", "Al 0.000 -1.102 2.715", "Ru 0.000 1.515 2.517", "Al 0.000 -1.663 -2.495", "Al 2.116 1.737 -1.260", "Al -2.116 1.737 -1.260", "Ru 2.106 -1.962 1.328", "Ru -2.106 -1.962 1.328", "Ru 2.115 3.173 1.367", "Ru -2.115 3.173 1.367", "Al 2.121 0.076 -3.646", "Al -2.121 0.076 -3.646", "Al 4.219 0.042 -0.038", "Al 2.123 -3.456 -1.282", "Al -2.123 -3.456 -1.282", "Al 0.000 3.530 -2.454", "Ru 2.114 -0.286 3.830", "Ru -2.114 -0.286 3.830", "Ru 0.000 -3.661 2.469"], "at_the_reference": ["Zr 0.000 0.000 0.000", "Ru 0.000 2.653 0.003", "Ru 0.000 -2.654 -0.002", "Ru -2.169 0.892 1.262", "Ru -2.168 -0.890 -1.264", "Ru 2.169 0.892 1.262", "Ru 2.168 -0.890 -1.264", "Ru 0.000 -0.885 2.522", "Ru 0.000 0.886 -2.522", "Al -2.122 -1.726 1.227", "Al 2.122 -1.726 1.227", "Al -2.122 1.729 -1.229", "Al 2.122 1.729 -1.229", "Al 0.000 -1.730 -2.456", "Al 0.000 1.731 2.457", "Al 4.219 -0.001 -0.001", "Al 0.000 3.460 -2.453", "Al 0.000 -3.459 2.454", "Al -2.122 -3.464 -1.229", "Al 2.122 -3.464 -1.229", "Al -2.122 3.467 1.226", "Al 2.122 3.467 1.226", "Al -2.123 0.009 3.683", "Al 2.123 0.009 3.683", "Al -2.122 -0.002 -3.687", "Al 2.122 -0.002 -3.687"]}, "run_times": ["r²SCAN relaxation of the perfect crystal, in the DFT code (2 atoms): 15 s on 8 vCPUs (AMD EPYC).", "a search of a boundary's structures on the learned potential PET-MAD (40 atoms): 31 s on 16 vCPUs (Intel Xeon).", "r²SCAN relaxation of a fault, with single points of it and of the perfect crystal, in the DFT code (40 atoms): 887 s on 16 vCPUs (AMD EPYC).", "a search of a guest's sites and forms on the learned potential PET-MAD (160 atoms): 65 s on 16 vCPUs (AMD EPYC).", "r²SCAN runs of the wide cell without a guest, in the DFT code, 2 runs (160 atoms): 177 to 278 s each on 16 vCPUs (AMD EPYC).", "r²SCAN relaxation and single point of a guest at one site, in the DFT code, 5 runs (160 atoms): 1,986 to 3,592 s each on 16 vCPUs (AMD EPYC 9755, Intel Xeon).", "PBEsol search for the perfect crystal's volume, in the DFT code (2 atoms): 6 s on 8 vCPUs (AMD EPYC).", "PBEsol single points on r²SCAN's structures, in the DFT code, 3 runs (160 atoms): 369 to 916 s each on 16 vCPUs (AMD EPYC, Intel Xeon).", "RPBE search for the perfect crystal's volume, in the DFT code (2 atoms): 9 s on 8 vCPUs (AMD EPYC).", "RPBE single points on r²SCAN's structures, in the DFT code, 3 runs (160 atoms): 556 to 1,432 s each on 16 vCPUs (Intel Xeon, Intel Xeon Platinum 8488C)."]}